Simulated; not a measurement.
{"capacitor": "A film of polar (Pca2₁) Hf₀.₅Zr₀.₅O₂ (001), 8 cation planes thick, at the polar bulk's lattice, between Mo(110) electrodes, polarised upwards, with one O vacancy between cation planes 6 and 7, on a site that is threefold in the bulk", "model": "It's a periodic stack at 0 K, which starts as one domain with abrupt, coherent interfaces, though the search may move their outermost anions. One slab of the electrode joins the film's top to the next image's bottom, which shorts the capacitor. The cell's area is 79.2 Å², each plane has 6 of the film's cations, and the electrodes are strained onto it. The alloy is one ordered arrangement, with the same composition in every layer, so its gap can differ from a random alloy's. Unless a change is named, the film starts stoichiometric, with each face ending in half of a plane of O, one for each outermost cation. Polarisation is counted from the cubic fluorite's, with every O kept between its two planes of cations.", "method": "Plane-wave PAW DFT in VASP 6.6.1 at 520 eV, with 2 irreducible k-points, Gaussian smearing of 0.15 eV and no spin. For each face the learned potential PET-MAD proposed structures, from a basin-hopping search of the registry and the outermost atoms' places, at one orientation of the electrode. Where it found several low ones, they were ranked by three DFT steps each, in a film of 6 cation planes whose middle was held as in the bulk. The whole stack's atoms and its third cell vector were then relaxed in r²SCAN+rVV10, with PET-MAD proposing the steps. Every other method is a single point on that structure. In that relaxed stack PET-MAD tried 6 anions to take. After three DFT steps its best starts had -1.79 eV (where the defect left its sort of site), -1.79 eV (where the defect left its sort of site), 0.00 eV (from the unrelaxed site), -0.59 eV (where the defect left its sort of site) and 0.07 eV over the one that was relaxed in r²SCAN+rVV10, as a neutral cell. The defect repeats every 79 Å² (1.3×10¹⁴ cm⁻²), with its nearest image 5.2 Å away. A defect can trade electrons with the electrodes, and a charged one is then a sheet of charge, which can cost more than a dilute one would. The O goes to O₂ at 0 K, with no zero-point energy or correction of the molecule's binding. Where atoms took each other's sites, the defect is given where it ended. The emptied site is carried with the cation planes beside it. The bands' shifts are those of the electrostatic potential at the cations. A barrier is the distance from the Fermi level to the film's band edge, extrapolated to its outermost cations along the straight line of the electrostatic potential at its middle's atoms, whose slope is the field. In a polar (001) fluorite that line is fitted with a tail from each face, which falls to 31% a plane, so its field is the one that the middle would have without the faces' distortions. r²SCAN+rVV10's edges are those of a crystal that repeats the film's middle, on a Γ-centred mesh and without spin–orbit coupling. A layer's offset is null where it lacks a fifth or more of the bulk's anions.", "known_errors": "These energies have no measured values to be checked against. Faces of nearly the same energy can have very different barriers, and the search can miss a lower one. Between HfO₂, Hf₀.₅Zr₀.₅O₂ and ZrO₂ on one electrode, beyond the usual shift between those films, 30% of the barriers differed by over 0.25 eV (14% of their mean), and the worst by 2.5 eV, which can reverse the change on switching. So such a difference may come from the face that was found, and not from the film or electrode.", "numerical_checks": "The relaxation took 5 DFT points, and left a largest force of 0.018 eV/Å. A single point with spin gave no converged result.", "the_film's_bulk": {"lattice": "stress-free", "atoms_in_its_cell": 12, "that_cell's_r²SCAN+rVV10_edges_A": [5.245, 5.035, 5.057], "angles_deg": [90.0, 90.0, 90.0], "gaps_eV": {"r²SCAN+rVV10": 4.59, "PBEsol": 4.03, "LDA": 3.97, "RPBE": 4.14, "TASK": 5.33, "HSE06": 5.75}, "the_polar_phase's_r²SCAN+rVV10_polarisation_across_the_film_uC_per_cm2": 54.7, "its_PBEsol_optical_permittivity": 5.22}, "the_electrodes": {"crystal": "bcc Mo", "face": "Mo(110)", "r²SCAN+rVV10_bulk_a_b_c_A": [3.14, 3.14, 3.14], "principal_strains_to_fit_the_film_percent": [2.6, 0.7], "atomic_planes": 5, "atoms_in_its_first_plane": {"Mo": 11}}, "energy_to_make_it_eV": {"r²SCAN+rVV10": 6.92, "PBEsol": 6.36, "LDA": 6.82, "RPBE": 5.88, "the_methods_agree_in_sign": "yes", "PBEsol_on_a_finer_k-mesh": 6.35}, "without_the_defect": {"outcome": "It stays polar, with 98% of the bulk's polarisation across its middle.", "r²SCAN+rVV10_barriers_at_the_bottom_and_top_eV": {"for_electrons": [1.57, 1.49], "for_holes": [3.03, 3.11]}, "r²SCAN+rVV10_upward_field_MV_per_cm": -0.4}, "r²SCAN+rVV10_surroundings": {"the_emptied_site": {"height_above_the_bottom_cation_plane_A": 13.25, "its_nearest_atoms_before_A": "Hf 2.01; Zr 2.13; Hf 2.18; O 2.55; O 2.74; O 2.75; O 2.75; O 2.76", "and_after_A": "Hf 2.01; Zr 2.14; Hf 2.22; O 2.49; O 2.71; O 2.73; O 2.74; O 2.77"}, "electrons_that_the_electrode's_own_atoms_gain_at_the_bottom_and_top_by_Bader": [0.0, 0.03], "cation_planes_from_the_bottom": {"height_A": [0.0, 2.5, 5.04, 7.57, 10.1, 12.62, 15.14, 17.63], "cations'_offset_above_their_layer's_anions_A": [null, 0.27, 0.28, 0.28, 0.29, 0.28, 0.29, null], "that_offset_in_the_bulk_A": [0.29, 0.29, 0.29, 0.29, 0.29, 0.29, 0.29, 0.29], "states_at_the_Fermi_level_per_eV_and_cation": [0.097, 0.0058, 0.00037, 0.00069, 0.012, 0.12, 0.057, 0.16], "cations'_mean_Bader_charge_e": [2.44, 2.67, 2.67, 2.67, 2.67, 2.53, 2.62, 2.26], "that_offset_without_the_defect_A": [null, 0.27, 0.28, 0.28, 0.29, 0.29, 0.28, null], "the_defect's_shift_of_the_bands_against_the_Fermi_level_eV": [0.0, -0.01, -0.01, -0.01, -0.01, -0.03, -0.01, 0.0]}}, "r²SCAN+rVV10_structure": {"formula": "O95Hf24Zr24Mo55", "cell_A": [[5.245, 0.0, 0.0], [0.005, 15.105, 0.0], [1.474, 2.623, 31.641]], "only_these_atoms_are_printed": "those within 4.5 Å of the defect", "the_emptied_site_x_y_z_A": [4.61, 5.93, 13.25], "atoms_x_y_z_A": "Zr 2.46 7.64 10.09; Hf 5.08 4.96 10.11; O 3.30 5.93 10.77; O 0.67 6.69 10.78; O 1.39 4.00 11.34; O 4.02 3.58 11.35; O 4.06 8.63 11.37; O 1.40 9.02 11.38; Hf 0.20 2.66 12.61; Hf 0.19 7.65 12.62; Zr 2.80 4.96 12.62; Zr 2.82 9.98 12.63; O 1.96 6.71 13.21; O 3.91 3.63 13.88; O 3.93 8.60 13.89; O 1.24 4.03 13.90; O 1.28 9.05 13.92; Zr 2.45 7.55 15.13; Zr 2.43 2.66 15.15; Hf 5.06 4.93 15.18; Hf 5.13 9.90 15.19; O 3.22 5.79 15.60; O 0.60 6.72 15.68; O 3.94 8.61 16.40; O 3.95 3.51 16.45; O 1.25 4.05 16.47"}, "run_times": ["r²SCAN+rVV10 relaxation of the film's bulk crystal in VASP (12 atoms): 974 s on 32 vCPUs (AMD EPYC).", "r²SCAN+rVV10, PBEsol, LDA, RPBE, TASK band edges of the film's bulk crystal in VASP (12 atoms): 110 s on 32 vCPUs (AMD EPYC).", "HSE06 band edges of the film's bulk crystal in VASP (12 atoms): 2,856 s on 32 vCPUs (AMD EPYC).", "r²SCAN+rVV10 Berry phases and PBEsol optical permittivity of the film's bulk crystal in VASP (12 atoms): 1,084 s on 32 vCPUs (AMD EPYC).", "r²SCAN+rVV10 relaxation of an electrode's bulk crystal in VASP (2 atoms): 164 s on 16 vCPUs (AMD EPYC).", "r²SCAN+rVV10 relaxation and single points of a molecule in VASP (2 atoms): 313 s on 16 vCPUs (AMD EPYC).", "search for an interface's structure with the learned potential PET-MAD, 2 runs (127 atoms): 973 to 1,125 s each on 32 vCPUs (AMD EPYC).", "first relaxation of a capacitor with the learned potential PET-MAD, 8 runs (163 to 199 atoms): 22 to 30 s each on 8 vCPUs (AMD EPYC).", "r²SCAN+rVV10 relaxation of a capacitor in VASP, with steps from PET-MAD, 15 runs (163 to 199 atoms): 1,521 to 6,291 s each on 32 vCPUs (AMD EPYC, Intel Xeon).", "search for a defect's site with the learned potential PET-MAD, 2 runs (199 atoms): 157 to 158 s each on 32 vCPUs (AMD EPYC).", "r²SCAN+rVV10 single point of a capacitor in VASP, with Bader charges by critic2, 2 runs (198 to 199 atoms): 2,092 to 2,280 s each on 32 vCPUs (AMD EPYC, Intel Xeon).", "PBEsol, LDA, RPBE single points of a capacitor in VASP, 2 runs (198 to 199 atoms): 2,089 to 2,504 s each on 32 vCPUs (AMD EPYC).", "PBEsol single point of a capacitor in VASP, 2 runs (198 to 199 atoms): 1,263 to 1,332 s each on 32 vCPUs (AMD EPYC).", "r²SCAN+rVV10 single point of a capacitor with spin in VASP, with no result: 16,098 s on 32 vCPUs (AMD EPYC).", "r²SCAN+rVV10 single point of a capacitor with spin in VASP (199 atoms): 4,545 s on 32 vCPUs (AMD EPYC).", "TASK single point of a capacitor in VASP (199 atoms): 3,344 s on 32 vCPUs (AMD EPYC).", "r²SCAN+rVV10 band edges and Berry phase of a crystal that repeats the film's middle in VASP (12 atoms): 83 s on 32 vCPUs (AMD EPYC)."]}